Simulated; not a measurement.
{"formula": "Lu11Y5O24", "space_group": "C2", "property": "infrared spectrum", "method": {"name": "r²SCAN, from the harmonic vibrations at Γ and the Born charges", "program": "dft", "known_error": "In our tests of r²SCAN on 200 measured infrared and Raman lines of 41 crystals, half of the frequencies were within 1.6% and nine in ten within 7%, soft ones worst, but no intensity was compared with a measurement."}, "notes": ["By symmetry, the optical modes are 57A + 60B, seen in both Raman and infrared spectra.", "Only a few kinds of bond are examined in naming a mode's motion, so it may also stretch others.", "The lines are at their harmonic, transverse frequencies. Stability away from Γ wasn't calculated. Intensities are areas, averaged over directions and for a mole of the formula as it's written. A relative one has the largest as 100. Brackets give the direction of the field that is absorbed. Only the main shares of the kinetic energy are given.", "The remaining notes are on the crystal's structure and ground state.", "The gap in r²SCAN is typically 20 to 30% too narrow, by our tests."], "caution": "Some of these results are doubtful; see the notes after them.", "structure": {"cell": {"a": 14.745, "b": 10.435, "c": 10.433, "beta": 134.96}, "sites": [["Lu", "2a", 0, 0, 0], ["Lu", "2a", 0, 0.5003, 0], ["Lu", "2b", 0, 0.4363, 0.5], ["Lu", "4c", 0.0318, 0.219, 0.7824], ["Lu", "4c", 0.0324, 0.7177, 0.2821], ["Lu", "4c", 0.2493, 0.4687, 0.0307], ["Lu", "4c", 0.2495, 0.4681, 0.5318], ["Y", "2b", 0, 0.9371, 0.5], ["Y", "4c", 0.2494, 0.2176, 0.2493], ["Y", "4c", 0.2491, 0.7194, 0.2482], ["O", "4c", 0.1065, 0.3486, 0.0071], ["O", "4c", 0.1066, 0.5877, 0.5071], ["O", "4c", 0.1064, 0.8488, 0.2059], ["O", "4c", 0.1088, 0.0901, 0.7104], ["O", "4c", 0.1187, 0.6183, 0.9756], ["O", "4c", 0.1195, 0.1182, 0.2631], ["O", "4c", 0.1196, 0.3175, 0.4768], ["O", "4c", 0.1208, 0.8172, 0.766], ["O", "4c", 0.1502, 0.0747, 0.0201], ["O", "4c", 0.15, 0.3626, 0.7804], ["O", "4c", 0.151, 0.5749, 0.2811], ["O", "4c", 0.1527, 0.8593, 0.5208]], "relaxed_in": "r²SCAN", "starting_structure": "a guess, made by putting other elements into another crystal's structure, and relaxing or resizing it with learned potentials"}, "values": {"infrared_active_lines": 117, "strongest_line_cm-1": 281, "its_intensity_km_per_mol": 4444, "total_intensity_km_per_mol": 30724, "highest_polar_longitudinal_frequency_cm-1": 621, "lines": [{"frequency_cm-1": 96, "symmetry": "A (∥ b)", "relative_intensity": 0, "raman_active": true, "kinetic_energy": "Lu 48%, Y 46%"}, {"frequency_cm-1": 97, "symmetry": "A (∥ b)", "relative_intensity": 0, "raman_active": true, "kinetic_energy": "Lu 94%"}, {"frequency_cm-1": 97, "symmetry": "B (⊥ b)", "relative_intensity": 0, "raman_active": true, "kinetic_energy": "Lu 95%"}, {"frequency_cm-1": 98, "symmetry": "B (⊥ b)", "relative_intensity": 0, "raman_active": true, "kinetic_energy": "Lu 80%"}, {"frequency_cm-1": 99, "symmetry": "A (∥ b)", "relative_intensity": 0, "raman_active": true, "kinetic_energy": "Lu 70%, Y 24%"}, {"frequency_cm-1": 99, "symmetry": "B (⊥ b)", "relative_intensity": 0, "raman_active": true, "kinetic_energy": "Lu 81%"}, {"frequency_cm-1": 100, "symmetry": "B (⊥ b)", "relative_intensity": 0, "raman_active": true, "kinetic_energy": "Lu 82%"}, {"frequency_cm-1": 102, "symmetry": "B (⊥ b)", "relative_intensity": 0, "raman_active": true, "kinetic_energy": "Lu 85%"}, {"frequency_cm-1": 102, "symmetry": "A (∥ b)", "relative_intensity": 0, "raman_active": true, "kinetic_energy": "Lu 92%"}, {"frequency_cm-1": 104, "symmetry": "B (⊥ b)", "relative_intensity": 0, "raman_active": true, "kinetic_energy": "Lu 80%"}, {"frequency_cm-1": 105, "symmetry": "A (∥ b)", "relative_intensity": 0, "raman_active": true, "kinetic_energy": "Lu 77%, Y 18%"}, {"frequency_cm-1": 108, "symmetry": "A (∥ b)", "relative_intensity": 0, "raman_active": true, "kinetic_energy": "Lu 76%, Y 20%"}, {"frequency_cm-1": 117, "symmetry": "A (∥ b)", "relative_intensity": 0, "raman_active": true, "kinetic_energy": "Lu 89%"}, {"frequency_cm-1": 125, "symmetry": "B (⊥ b)", "relative_intensity": 0, "raman_active": true, "kinetic_energy": "Lu 89%"}, {"frequency_cm-1": 126, "symmetry": "A (∥ b)", "relative_intensity": 0, "raman_active": true, "kinetic_energy": "Lu 85%"}, {"frequency_cm-1": 129, "symmetry": "B (⊥ b)", "relative_intensity": 0, "raman_active": true, "kinetic_energy": "Lu 85%"}, {"frequency_cm-1": 133, "symmetry": "B (⊥ b)", "relative_intensity": 0, "raman_active": true, "kinetic_energy": "Lu 90%"}, {"frequency_cm-1": 133, "symmetry": "A (∥ b)", "relative_intensity": 0, "raman_active": true, "kinetic_energy": "Lu 93%"}, {"frequency_cm-1": 134, "symmetry": "B (⊥ b)", "relative_intensity": 0, "raman_active": true, "kinetic_energy": "Lu 89%"}, {"frequency_cm-1": 135, "symmetry": "B (⊥ b)", "relative_intensity": 0, "raman_active": true, "kinetic_energy": "Lu 96%"}, {"frequency_cm-1": 136, "symmetry": "A (∥ b)", "relative_intensity": 0, "raman_active": true, "kinetic_energy": "Lu 91%"}, {"frequency_cm-1": 140, "symmetry": "B (⊥ b)", "relative_intensity": 0, "raman_active": true, "kinetic_energy": "Lu 59%, Y 40%"}, {"frequency_cm-1": 141, "symmetry": "A (∥ b)", "relative_intensity": 0, "raman_active": true, "kinetic_energy": "Lu 59%, Y 40%"}, {"frequency_cm-1": 145, "symmetry": "A (∥ b)", "relative_intensity": 0, "raman_active": true, "kinetic_energy": "Lu 96%"}, {"frequency_cm-1": 145, "symmetry": "B (⊥ b)", "relative_intensity": 0, "raman_active": true, "kinetic_energy": "Y 50%, Lu 48%"}, {"frequency_cm-1": 148, "symmetry": "B (⊥ b)", "relative_intensity": 0, "raman_active": true, "kinetic_energy": "Lu 69%, Y 28%"}, {"frequency_cm-1": 153, "symmetry": "A (∥ b)", "relative_intensity": 0, "raman_active": true, "kinetic_energy": "Lu 77%, Y 18%"}, {"frequency_cm-1": 165, "symmetry": "A (∥ b)", "relative_intensity": 0, "raman_active": true, "kinetic_energy": "Y 55%, Lu 38%"}, {"frequency_cm-1": 166, "symmetry": "B (⊥ b)", "relative_intensity": 0, "raman_active": true, "kinetic_energy": "Y 55%, Lu 38%"}, {"frequency_cm-1": 167, "symmetry": "B (⊥ b)", "relative_intensity": 0, "raman_active": true, "kinetic_energy": "Y 52%, Lu 42%"}, {"frequency_cm-1": 171, "symmetry": "B (⊥ b)", "relative_intensity": 0, "raman_active": true, "kinetic_energy": "Lu 92%"}, {"frequency_cm-1": 173, "symmetry": "A (∥ b)", "relative_intensity": 0, "raman_active": true, "kinetic_energy": "Lu 93%"}, {"frequency_cm-1": 174, "symmetry": "B (⊥ b)", "relative_intensity": 0, "raman_active": true, "kinetic_energy": "Lu 94%"}, {"frequency_cm-1": 183, "symmetry": "A (∥ b)", "relative_intensity": 0, "raman_active": true, "kinetic_energy": "Lu 67%, Y 28%"}, {"frequency_cm-1": 187, "symmetry": "B (⊥ b)", "relative_intensity": 0, "raman_active": true, "kinetic_energy": "Lu 60%, Y 34%"}, {"frequency_cm-1": 200, "symmetry": "A (∥ b)", "relative_intensity": 0, "raman_active": true, "kinetic_energy": "Y 57%, Lu 37%"}, {"frequency_cm-1": 202, "symmetry": "B (⊥ b)", "relative_intensity": 0, "raman_active": true, "kinetic_energy": "Y 62%, Lu 30%"}, {"frequency_cm-1": 218, "symmetry": "B (⊥ b)", "relative_intensity": 2, "raman_active": true, "kinetic_energy": "Y 65%, Lu 21%"}, {"frequency_cm-1": 219, "symmetry": "A (∥ b)", "relative_intensity": 1, "raman_active": true, "kinetic_energy": "Y 66%, Lu 21%"}, {"frequency_cm-1": 222, "symmetry": "A (∥ b)", "relative_intensity": 0, "raman_active": true, "kinetic_energy": "Y 71%, Lu 19%"}, {"frequency_cm-1": 225, "symmetry": "B (⊥ b)", "relative_intensity": 3, "raman_active": true, "kinetic_energy": "Y 65%, Lu 21%"}, {"frequency_cm-1": 227, "symmetry": "A (∥ b)", "relative_intensity": 0, "raman_active": true, "kinetic_energy": "Y 71%, Lu 20%"}, {"frequency_cm-1": 248, "symmetry": "B (⊥ b)", "relative_intensity": 5, "raman_active": true, "kinetic_energy": "Y 46%, Lu 43%"}, {"frequency_cm-1": 253, "symmetry": "A (∥ b)", "relative_intensity": 2, "raman_active": true, "kinetic_energy": "Y 61%, Lu 31%"}, {"frequency_cm-1": 256, "symmetry": "B (⊥ b)", "relative_intensity": 4, "raman_active": true, "kinetic_energy": "Y 62%, Lu 28%"}, {"frequency_cm-1": 281, "symmetry": "A (∥ b)", "relative_intensity": 100, "raman_active": true, "kinetic_energy": "O 84%", "motion": "stretches Lu–O"}, {"frequency_cm-1": 282, "symmetry": "B (⊥ b)", "relative_intensity": 97, "raman_active": true, "kinetic_energy": "O 83%", "motion": "stretches Lu–O"}, {"frequency_cm-1": 287, "symmetry": "B (⊥ b)", "relative_intensity": 93, "raman_active": true, "kinetic_energy": "O 79%, Y 16%", "motion": "stretches Lu–O"}, {"frequency_cm-1": 310, "symmetry": "B (⊥ b)", "relative_intensity": 0, "raman_active": true, "kinetic_energy": "O 98%", "motion": "stretches Lu–O"}, {"frequency_cm-1": 311, "symmetry": "B (⊥ b)", "relative_intensity": 1, "raman_active": true, "kinetic_energy": "O 97%", "motion": "stretches Lu–O"}, {"frequency_cm-1": 312, "symmetry": "A (∥ b)", "relative_intensity": 0, "raman_active": true, "kinetic_energy": "O 97%", "motion": "stretches Lu–O"}, {"frequency_cm-1": 316, "symmetry": "A (∥ b)", "relative_intensity": 0, "raman_active": true, "kinetic_energy": "O 96%"}, {"frequency_cm-1": 317, "symmetry": "A (∥ b)", "relative_intensity": 0, "raman_active": true, "kinetic_energy": "O 97%", "motion": "stretches Lu–O"}, {"frequency_cm-1": 318, "symmetry": "B (⊥ b)", "relative_intensity": 0, "raman_active": true, "kinetic_energy": "O 97%", "motion": "stretches Lu–O"}, {"frequency_cm-1": 322, "symmetry": "B (⊥ b)", "relative_intensity": 2, "raman_active": true, "kinetic_energy": "O 94%", "motion": "stretches Lu–O"}, {"frequency_cm-1": 324, "symmetry": "B (⊥ b)", "relative_intensity": 0, "raman_active": true, "kinetic_energy": "O 88%", "motion": "stretches Lu–O"}, {"frequency_cm-1": 325, "symmetry": "A (∥ b)", "relative_intensity": 0, "raman_active": true, "kinetic_energy": "O 88%", "motion": "stretches Lu–O"}, {"frequency_cm-1": 325, "symmetry": "B (⊥ b)", "relative_intensity": 0, "raman_active": true, "kinetic_energy": "O 87%", "motion": "stretches Lu–O"}, {"frequency_cm-1": 332, "symmetry": "A (∥ b)", "relative_intensity": 0, "raman_active": true, "kinetic_energy": "O 99%", "motion": "stretches Lu–O"}, {"frequency_cm-1": 333, "symmetry": "B (⊥ b)", "relative_intensity": 34, "raman_active": true, "kinetic_energy": "O 93%", "motion": "stretches Lu–O and Y–O"}, {"frequency_cm-1": 334, "symmetry": "A (∥ b)", "relative_intensity": 30, "raman_active": true, "kinetic_energy": "O 92%", "motion": "stretches Lu–O and Y–O"}, {"frequency_cm-1": 335, "symmetry": "A (∥ b)", "relative_intensity": 0, "raman_active": true, "kinetic_energy": "O 99%", "motion": "stretches Lu–O"}, {"frequency_cm-1": 337, "symmetry": "B (⊥ b)", "relative_intensity": 32, "raman_active": true, "kinetic_energy": "O 92%"}, {"frequency_cm-1": 356, "symmetry": "B (⊥ b)", "relative_intensity": 1, "raman_active": true, "kinetic_energy": "O 98%", "motion": "stretches Lu–O"}, {"frequency_cm-1": 357, "symmetry": "A (∥ b)", "relative_intensity": 0, "raman_active": true, "kinetic_energy": "O 98%", "motion": "stretches Lu–O"}, {"frequency_cm-1": 357, "symmetry": "B (⊥ b)", "relative_intensity": 0, "raman_active": true, "kinetic_energy": "O 98%", "motion": "stretches Lu–O"}, {"frequency_cm-1": 358, "symmetry": "A (∥ b)", "relative_intensity": 0, "raman_active": true, "kinetic_energy": "O 98%", "motion": "stretches Lu–O"}, {"frequency_cm-1": 358, "symmetry": "B (⊥ b)", "relative_intensity": 3, "raman_active": true, "kinetic_energy": "O 97%", "motion": "stretches Lu–O"}, {"frequency_cm-1": 359, "symmetry": "B (⊥ b)", "relative_intensity": 1, "raman_active": true, "kinetic_energy": "O 97%", "motion": "stretches Lu–O"}, {"frequency_cm-1": 363, "symmetry": "A (∥ b)", "relative_intensity": 0, "raman_active": true, "kinetic_energy": "O 96%", "motion": "stretches Lu–O"}, {"frequency_cm-1": 366, "symmetry": "A (∥ b)", "relative_intensity": 0, "raman_active": true, "kinetic_energy": "O 96%", "motion": "stretches Lu–O"}, {"frequency_cm-1": 369, "symmetry": "A (∥ b)", "relative_intensity": 0, "raman_active": true, "kinetic_energy": "O 97%", "motion": "stretches Lu–O"}, {"frequency_cm-1": 375, "symmetry": "B (⊥ b)", "relative_intensity": 76, "raman_active": true, "kinetic_energy": "O 92%", "motion": "stretches Y–O"}, {"frequency_cm-1": 377, "symmetry": "A (∥ b)", "relative_intensity": 78, "raman_active": true, "kinetic_energy": "O 91%", "motion": "stretches Y–O"}, {"frequency_cm-1": 377, "symmetry": "B (⊥ b)", "relative_intensity": 75, "raman_active": true, "kinetic_energy": "O 92%", "motion": "stretches Y–O"}, {"frequency_cm-1": 387, "symmetry": "B (⊥ b)", "relative_intensity": 0, "raman_active": true, "kinetic_energy": "O 96%", "motion": "stretches Lu–O"}, {"frequency_cm-1": 387, "symmetry": "A (∥ b)", "relative_intensity": 0, "raman_active": true, "kinetic_energy": "O 97%", "motion": "stretches Lu–O"}, {"frequency_cm-1": 391, "symmetry": "A (∥ b)", "relative_intensity": 0, "raman_active": true, "kinetic_energy": "O 97%"}, {"frequency_cm-1": 392, "symmetry": "B (⊥ b)", "relative_intensity": 0, "raman_active": true, "kinetic_energy": "O 96%"}, {"frequency_cm-1": 394, "symmetry": "A (∥ b)", "relative_intensity": 0, "raman_active": true, "kinetic_energy": "O 97%", "motion": "stretches Y–O and Lu–O"}, {"frequency_cm-1": 405, "symmetry": "A (∥ b)", "relative_intensity": 0, "raman_active": true, "kinetic_energy": "O 93%", "motion": "stretches Y–O"}, {"frequency_cm-1": 408, "symmetry": "A (∥ b)", "relative_intensity": 0, "raman_active": true, "kinetic_energy": "O 93%", "motion": "stretches Y–O"}, {"frequency_cm-1": 410, "symmetry": "B (⊥ b)", "relative_intensity": 0, "raman_active": true, "kinetic_energy": "O 97%", "motion": "stretches Lu–O"}, {"frequency_cm-1": 411, "symmetry": "A (∥ b)", "relative_intensity": 0, "raman_active": true, "kinetic_energy": "O 97%", "motion": "stretches Lu–O"}, {"frequency_cm-1": 412, "symmetry": "B (⊥ b)", "relative_intensity": 0, "raman_active": true, "kinetic_energy": "O 98%", "motion": "stretches Lu–O"}, {"frequency_cm-1": 421, "symmetry": "A (∥ b)", "relative_intensity": 2, "raman_active": true, "kinetic_energy": "O 99%", "motion": "stretches Lu–O"}, {"frequency_cm-1": 421, "symmetry": "B (⊥ b)", "relative_intensity": 3, "raman_active": true, "kinetic_energy": "O 99%", "motion": "stretches Lu–O"}, {"frequency_cm-1": 423, "symmetry": "B (⊥ b)", "relative_intensity": 1, "raman_active": true, "kinetic_energy": "O 99%", "motion": "stretches Lu–O"}, {"frequency_cm-1": 439, "symmetry": "A (∥ b)", "relative_intensity": 0, "raman_active": true, "kinetic_energy": "O 98%", "motion": "stretches Lu–O"}, {"frequency_cm-1": 445, "symmetry": "B (⊥ b)", "relative_intensity": 0, "raman_active": true, "kinetic_energy": "O 98%", "motion": "stretches Lu–O"}, {"frequency_cm-1": 446, "symmetry": "A (∥ b)", "relative_intensity": 0, "raman_active": true, "kinetic_energy": "O 98%", "motion": "stretches Lu–O"}, {"frequency_cm-1": 446, "symmetry": "B (⊥ b)", "relative_intensity": 0, "raman_active": true, "kinetic_energy": "O 98%", "motion": "stretches Lu–O"}, {"frequency_cm-1": 454, "symmetry": "A (∥ b)", "relative_intensity": 0, "raman_active": true, "kinetic_energy": "O 96%", "motion": "stretches Lu–O"}, {"frequency_cm-1": 474, "symmetry": "A (∥ b)", "relative_intensity": 1, "raman_active": true, "kinetic_energy": "O 98%", "motion": "stretches Lu–O"}, {"frequency_cm-1": 475, "symmetry": "B (⊥ b)", "relative_intensity": 2, "raman_active": true, "kinetic_energy": "O 98%", "motion": "stretches Lu–O and Y–O"}, {"frequency_cm-1": 477, "symmetry": "B (⊥ b)", "relative_intensity": 2, "raman_active": true, "kinetic_energy": "O 98%", "motion": "stretches Lu–O"}, {"frequency_cm-1": 485, "symmetry": "B (⊥ b)", "relative_intensity": 0, "raman_active": true, "kinetic_energy": "O 99%", "motion": "stretches Lu–O"}, {"frequency_cm-1": 485, "symmetry": "A (∥ b)", "relative_intensity": 0, "raman_active": true, "kinetic_energy": "O 99%", "motion": "stretches Lu–O"}, {"frequency_cm-1": 486, "symmetry": "B (⊥ b)", "relative_intensity": 0, "raman_active": true, "kinetic_energy": "O 99%", "motion": "stretches Lu–O"}, {"frequency_cm-1": 503, "symmetry": "B (⊥ b)", "relative_intensity": 0, "raman_active": true, "kinetic_energy": "O 99%", "motion": "stretches Lu–O"}, {"frequency_cm-1": 506, "symmetry": "A (∥ b)", "relative_intensity": 0, "raman_active": true, "kinetic_energy": "O 99%", "motion": "stretches Lu–O"}, {"frequency_cm-1": 506, "symmetry": "B (⊥ b)", "relative_intensity": 0, "raman_active": true, "kinetic_energy": "O 99%", "motion": "stretches Lu–O"}, {"frequency_cm-1": 523, "symmetry": "A (∥ b)", "relative_intensity": 0, "raman_active": true, "kinetic_energy": "O 97%", "motion": "stretches Lu–O"}, {"frequency_cm-1": 537, "symmetry": "A (∥ b)", "relative_intensity": 0, "raman_active": true, "kinetic_energy": "O 98%", "motion": "stretches Y–O and Lu–O"}, {"frequency_cm-1": 538, "symmetry": "B (⊥ b)", "relative_intensity": 0, "raman_active": true, "kinetic_energy": "O 98%", "motion": "stretches Y–O and Lu–O"}, {"frequency_cm-1": 541, "symmetry": "B (⊥ b)", "relative_intensity": 0, "raman_active": true, "kinetic_energy": "O 98%", "motion": "stretches Y–O and Lu–O"}, {"frequency_cm-1": 569, "symmetry": "B (⊥ b)", "relative_intensity": 9, "raman_active": true, "kinetic_energy": "O 96%", "motion": "stretches Lu–O"}, {"frequency_cm-1": 570, "symmetry": "A (∥ b)", "relative_intensity": 10, "raman_active": true, "kinetic_energy": "O 96%", "motion": "stretches Lu–O"}, {"frequency_cm-1": 571, "symmetry": "B (⊥ b)", "relative_intensity": 9, "raman_active": true, "kinetic_energy": "O 96%", "motion": "stretches Lu–O"}, {"frequency_cm-1": 579, "symmetry": "A (∥ b)", "relative_intensity": 0, "raman_active": true, "kinetic_energy": "O 100%", "motion": "stretches Y–O"}, {"frequency_cm-1": 588, "symmetry": "A (∥ b)", "relative_intensity": 0, "raman_active": true, "kinetic_energy": "O 100%", "motion": "stretches Lu–O"}, {"frequency_cm-1": 588, "symmetry": "A (∥ b)", "relative_intensity": 0, "raman_active": true, "kinetic_energy": "O 100%", "motion": "stretches Lu–O"}, {"frequency_cm-1": 600, "symmetry": "A (∥ b)", "relative_intensity": 0, "raman_active": true, "kinetic_energy": "O 97%", "motion": "stretches Lu–O"}, {"frequency_cm-1": 601, "symmetry": "A (∥ b)", "relative_intensity": 0, "raman_active": true, "kinetic_energy": "O 97%", "motion": "stretches Lu–O"}, {"frequency_cm-1": 604, "symmetry": "B (⊥ b)", "relative_intensity": 0, "raman_active": true, "kinetic_energy": "O 98%", "motion": "stretches Lu–O"}, {"frequency_cm-1": 606, "symmetry": "A (∥ b)", "relative_intensity": 0, "raman_active": true, "kinetic_energy": "O 98%", "motion": "stretches Lu–O and Y–O"}, {"frequency_cm-1": 607, "symmetry": "B (⊥ b)", "relative_intensity": 0, "raman_active": true, "kinetic_energy": "O 98%", "motion": "stretches Lu–O"}]}, "ground_state": {"method": "r²SCAN", "program": "dft", "energy_above_hull_meV_per_atom": 2, "magnetic_order": "none"}, "notes_on_the_results": {"notes": ["The second strongest line, at 282 cm⁻¹, is 97% as strong as the strongest, so a small error could make them change places.", "The Born charges, as means over directions and each element's atoms, are 3.54 for Lu, 3.79 for Y and −2.41 for O. A line's dipole needn't follow from the mean Born charges, since their principal values run from 2.93 to 4.27 for Y."]}, "run_times": {"this_property": ["r²SCAN DFPT Γ-point phonons, permittivity and Born charges with their ground state (40 atoms, 24 k-points, further k-points of its own for the field's response): 5.9 min on 16 vCPUs (AMD EPYC)."]}}